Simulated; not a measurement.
{"formula": "Ca6CoN5", "space_group": "P6_3/mcm", "property": "Bader charges", "method": {"name": "r²SCAN, with Bader's analysis of the density", "program": "our DFT code", "known_error": "In our tests on over 100 crystals, our DFT code's and VASP's mean charges of an element differed by 0.01 e in the median, and by about 0.3 e at most, in perchlorates, where our DFT code's match a calculation with all the electrons."}, "notes": ["Sites are numbered by element in the order of the structure's list, and are given only where an element's atoms differ by 0.05 e or more.", "A Bader charge is not an oxidation state: in a salt it's usually smaller, and in an alloy it also counts how the atoms share the space.", "Our own script averages the atoms' charges, and gives any maximum of the density on a bond between two like atoms of a non-metal or metalloid to those atoms.", "The remaining notes are on the crystal's structure and ground state.", "r²SCAN can choose the wrong magnetic order, or give one to a crystal that really has none."], "caution": "The crystal's structure or ground state is in some doubt; see the notes after the results.", "values": {"mean_charges_e": {"Ca": 1.42, "Co": 0.73, "N": -1.85}, "charges_of_unlike_sites_e": {"N1": -2.05, "N2": -1.72}, "mean_basin_volumes_Å3": {"Ca": 13.7, "Co": 17.4, "N": 20.8}}, "structure": {"cell": {"a": 6.234, "c": 12.082}, "sites": [["Ca", "12k", 0.4003, 0, 0.1221], ["Co", "2a", 0, 0, 0.25], ["N", "4d", "1/3", "2/3", 0], ["N", "6g", 0.7085, 0, 0.25]], "relaxed_in": "r²SCAN", "starting_structure": "a guess, made by putting other elements into another crystal's structure, and relaxing or resizing it with learned potentials"}, "ground_state": {"method": "r²SCAN", "program": "our DFT code", "energy_above_hull_meV_per_atom": 0, "magnetic_order": "antiferromagnetic"}, "notes_on_the_results": {"notes": ["The remaining notes are on the crystal's structure and ground state.", "Without a U, the gap in r²SCAN of a compound with moments on an open d shell can be several times too narrow."]}, "run_times": {"this_property": ["Our DFT code, r²SCAN single point with Bader charges (48 atoms, 54 k-points, spin-polarised): 62 s on 16 vCPUs (AMD EPYC)."]}}